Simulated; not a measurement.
{"film": "amorphous In–Ga–Zn oxide (In:Ga:Zn = 5:1:6)", "defect": "one added F", "series": "Added F atoms in amorphous In–Ga–Zn oxide (In:Ga:Zn = 5:1:6), from site to site", "method": "Plane-wave PAW DFT in our DFT code, at the one k-point (¼, ¼, ¼) and at the film's own fixed lattice. r²SCAN found the structures, with the middle of a smooth cutoff at 330 eV in the searches and then at 540 eV. HSE06, DD-PBE0 and HISS are single points at those structures, at 510 eV. DD-PBE0 has 1/ε∞ = 0.256 of exact exchange, by the film's calculated ε∞, and HISS is a double range-separated hybrid. An even number of electrons was relaxed without spin, and then tested for a lower magnetic state in r²SCAN, but not in the hybrids. \"HSE06, relaxed\" is no single point, but has each structure converged again in HSE06. At each charge DFT relaxed starting structures about the site. Where a first round of those gave a form of the wanted sort, with an even number of electrons, a learned potential proposed more. The lowest form of that sort was taken, which needn't be the lowest in the cell. Where hops were searched, it then settled, step by step, into any lower minimum that it reaches with its charge kept, either over less than 0.2 eV or, if that minimum is no hop away, by a way no higher than its lowest hop. The film wasn't annealed about it. Only the ion F⁻ was searched, between the film's atoms or in the place of an O that it pushes out. The first starts lay within about 3.5 Å of the chosen O, and were followed wherever they relaxed to. A hop moves the defect by over 1.5 Å, or changes which anions are bonded to each other. It keeps its charge all the way, and in r²SCAN has a barrier back of at least 0.15 eV. Ways on which the charge leaves for a band weren't aimed at, and don't count. A move of under 2.5 Å counts only if the ion both loses a metal and gains one. Changing places with an O was hardly searched. A hop may only cross the void that it's in, and leaving that can take several times as much, so the lowest doesn't show how mobile it is. A hop's barrier is r²SCAN's highest saddle over the start, with no zero-point energy or correction for images. Where it has several, those within 0.1 eV of that one were tested too, and some lower ones, as where its prefactor is large. Its rate adds the waiting time over any of them that lengthens the wait by a quarter or more in some method. An untested one may still be the slowest. A rate is along that one way, and counts no time in any minimum but the start. A hop's end may fall further. A single hop may be undone, so these aren't the activation energies of diffusion. Climbing-image nudged elastic bands (NEBs) ran towards the likeliest neighbouring minima. A saddle was sought at each hump, and any that converged was relaxed down both sides, until saddles, or NEBs with no hump, joined the two ends, or a few rounds had run. The lowest hops found are given, with each sort of end in turn. Rates are from harmonic transition-state theory with quantum modes and no thermal expansion, times Skodje and Truhlar's tunnelling factor for a parabolic barrier. A prefactor is one saddle's rate divided by exp(−barrier/kT), so it includes the zero-point energy, which the barrier leaves out. Every method's rate has r²SCAN's prefactor, in which any other mode within 15 cm⁻¹ of zero counts as 15. The modes are the whole cell's, at the lower cutoff. Structures and charges are r²SCAN's. A way that was still unjoined after a few rounds of NEBs was dropped, unless those put it under every joined hop, in which case more were run. In, Ga and Zn count as bonded to O, F or N within 2.65, 2.35 and 2.5 Å, and to Cl within 0.35 more. Two anions are bonded within 2.1 Å, or 2.3 with Cl. A metal's count of O leaves out an added O₂. Its bond to O is broken or made if it passes that length by 0.15 Å on both sides.", "film's_making": "The film is modelled by 7 cubic, periodic and stoichiometric cells of 162 atoms, with no surface and no hydrogen of their own. A learned potential cooled each from a melt, at 10 K/ps from 1,900 to 700 K, at no pressure. 1 more of this film's cells was dropped for beginning to crystallise. r²SCAN relaxed the cells to zero pressure, though a cube keeps a shear stress of about 1 GPa, and aged them: it put a vacancy (neutral, and +2) or a proton at each O, or a hydride beside each metal atom, relaxed, undid that and relaxed again, and kept any form that was over 0.04 eV lower with no O–O or metal–metal bond. A wider search can still find lower ones. A sputtered or ALD film isn't made so, and its structure may differ.", "known_errors": "At 14 sites of seven such defects in two compositions, r²SCAN's search was repeated with about twice the starts and paths. Two, of F and Cl in an O's place, found lower starts and hadn't ended. Of the others' 14 lowest barriers, eight stayed within 0.05 eV, and six fell, by 3 to 23%, so a lower hop is often missed. Converged again in cells four times as large, in r²SCAN at the lower cutoff, 13 barriers moved by 0.06 eV (root mean square; 4% of their mean), and one of them by about 20%. Another, which moves 26 atoms, didn't converge there. At the same structures, 94 r²SCAN barriers, none of them O₂'s, differed in VASP by 0.05 eV (root mean square; 4% of their mean), and the oxide ion's by 9%. Against the RPA at the same structures, 131 barriers of F, Cl, N₂ and the oxide ion differed by 8% in r²SCAN, 4% in HSE06, 5% in DD-PBE0 and 14% in HISS (root mean squares, over their mean of 1.3 eV). These defects' prefactors weren't tested, and nor was the harmonic approximation.", "lab_check": "We know of no measured barrier or rate that is surely this defect's, so these values are unchecked.", "cell": {"atoms": "In30 Ga6 Zn36 O90", "side_Å": 12.76, "film's_density_g/cm³": 6.14}, "site": "cell 2, site 145, an O that was chosen at random, apart from its cell's others", "charges": [{"charge": "−1", "start": {"it_is": "a fluoride ion", "its_anions": [{"atom": "F", "its_metals_(and_how_many_O_each_has)": "Zn at 1.95 Å (3 O), Zn at 2.05 Å (4 O), Zn at 2.12 Å (3 O)", "Bader_charge_e": -0.8}]}, "search": "21 relaxations at neighbouring places, 20 NEBs and 24 saddles, some of which may be the same", "hops": [{"hop": "F moves to another place", "its_move_Å": 2.94, "its_metals": {"kept": "none", "lost": "Zn3", "gained": "In2Zn"}, "saddles_on_the_way": 3, "film's_change": {"furthest_move": "F by 2.94 Å", "move_over_0.5_Å": "1 F, 10 O, 6 Zn and 2 In", "bonds_broken": "3 In–O, 1 Ga–O and 7 Zn–O", "bonds_made": "1 In–O and 8 Zn–O"}, "saddle": {"its_unstable_mode_moves_most": "F", "its_anions": [{"atom": "F", "its_metals_(and_how_many_O_each_has)": "Zn at 2.00 Å (4 O), Zn at 2.17 Å (4 O), In at 2.28 Å (5 O)", "Bader_charge_e": -0.81}], "atoms_within_3.5_Å_of_the_moving_F_xyz": "F 0.00 0.00 0.00; Zn 0.88 1.73 -0.46; Zn -0.18 -2.06 0.64; In -1.66 1.18 1.02; O -1.43 -0.98 1.78; Zn 1.26 -0.78 -2.11; O 2.56 -0.21 -0.69; O 0.70 1.10 -2.34; O 0.23 -2.35 -1.30; O 0.16 2.07 1.76; O -1.25 2.34 -0.70; Zn 2.44 -0.72 1.16; Zn -1.18 1.45 -2.46; O 1.44 -2.45 1.67", "imaginary_wavenumber_cm⁻¹": 92}, "end": {"it_is": "a fluoride ion", "its_anions": [{"atom": "F", "its_metals_(and_how_many_O_each_has)": "Zn at 2.14 Å (3 O), In at 2.19 Å (5 O), In at 2.31 Å (5 O)", "Bader_charge_e": -0.8}]}, "end_over_the_start_eV": {"r²SCAN": 0.57, "HSE06": 0.54, "DD-PBE0": 0.53, "HISS": 0.32, "HSE06, relaxed": 0.54}, "barrier_eV": {"r²SCAN": 0.81, "HSE06": 0.79, "DD-PBE0": 0.78, "HISS": 0.7, "HSE06, relaxed": 0.79}, "barrier's_range_across_methods": {"eV": 0.12, "percent_of_their_mean": 15}, "zero-point_change_eV": 0.04, "other_saddles_that_slow_it": [{"over_r²SCAN's_highest_eV": {"r²SCAN": -0.02, "HSE06": -0.03, "DD-PBE0": -0.03, "HISS": -0.04}, "imaginary_wavenumber_cm⁻¹": 53, "zero-point_change_eV": 0.05, "prefactor_THz": {"100 °C": 2.6, "250 °C": 3.4, "400 °C": 3.9}}], "rates": {"100 °C": {"prefactor_THz": 1.5, "log10_of_the_rate_per_second": {"r²SCAN": 1.1, "HSE06": 1.4, "DD-PBE0": 1.5, "HISS": 2.7, "HSE06, relaxed": 1.5}, "range_in_decades": 1.6}, "250 °C": {"prefactor_THz": 1.9, "log10_of_the_rate_per_second": {"r²SCAN": 4.3, "HSE06": 4.6, "DD-PBE0": 4.6, "HISS": 5.5, "HSE06, relaxed": 4.6}, "range_in_decades": 1.2}, "400 °C": {"prefactor_THz": 2.1, "log10_of_the_rate_per_second": {"r²SCAN": 6.1, "HSE06": 6.3, "DD-PBE0": 6.3, "HISS": 7.0, "HSE06, relaxed": 6.3}, "range_in_decades": 0.9}}, "notes": ["Its rates count the other saddle given too, while the barrier and the prefactor beside them are those of r²SCAN's highest alone. A height over it is from single points at both saddles, as the search left them, with spin tested only at a narrow gap. Relaxed HSE06 takes HSE06's.", "Much of the cell rearranges on the way, so its barrier and prefactor may depend strongly on the cell's size."]}, {"hop": "F moves to another place", "its_move_Å": 4.36, "its_metals": {"kept": "Zn", "lost": "Zn2", "gained": "In2"}, "saddles_on_the_way": 3, "film's_change": {"furthest_move": "F by 4.36 Å", "move_over_0.5_Å": "1 F, 7 O, 1 Zn and 2 In", "bonds_broken": "4 In–O, 1 Ga–O and 2 Zn–O", "bonds_made": "7 Zn–O"}, "saddle": {"its_unstable_mode_moves_most": "F", "its_anions": [{"atom": "F", "its_metals_(and_how_many_O_each_has)": "Zn at 2.00 Å (4 O), In at 2.36 Å (5 O)", "Bader_charge_e": -0.81}], "atoms_within_3.5_Å_of_the_moving_F_xyz": "F 0.00 0.00 0.00; Zn 1.33 -0.91 1.18; In 0.10 -1.42 -1.88; O 2.01 -1.23 -0.77; O -0.70 0.63 -2.33; O 0.20 0.42 2.49; O -2.42 -0.84 0.19; In -2.40 0.94 -0.97; In -1.94 -0.14 2.05; In -0.22 2.40 1.68; O -2.14 1.77 0.97; Zn 0.22 2.44 -1.88; Zn 2.88 0.32 -1.59; O 0.36 3.34 -0.09; O 2.10 2.12 -1.79", "imaginary_wavenumber_cm⁻¹": 105}, "end": {"it_is": "a fluoride ion", "its_anions": [{"atom": "F", "its_metals_(and_how_many_O_each_has)": "Zn at 2.18 Å (3 O), In at 2.20 Å (5 O), In at 2.26 Å (5 O)", "Bader_charge_e": -0.8}]}, "end_over_the_start_eV": {"r²SCAN": 0.41, "HSE06": 0.26, "DD-PBE0": 0.24, "HISS": -0.04, "HSE06, relaxed": 0.26}, "barrier_eV": {"r²SCAN": 1.54, "HSE06": 1.5, "DD-PBE0": 1.49, "HISS": 1.4, "HSE06, relaxed": 1.5}, "barrier's_range_across_methods": {"eV": 0.14, "percent_of_their_mean": 9}, "zero-point_change_eV": 0.06, "rates": {"100 °C": {"prefactor_THz": 0.55, "log10_of_the_rate_per_second": {"r²SCAN": -9.1, "HSE06": -8.5, "DD-PBE0": -8.4, "HISS": -7.2, "HSE06, relaxed": -8.6}, "range_in_decades": 1.8}, "250 °C": {"prefactor_THz": 0.76, "log10_of_the_rate_per_second": {"r²SCAN": -3.0, "HSE06": -2.5, "DD-PBE0": -2.5, "HISS": -1.6, "HSE06, relaxed": -2.6}, "range_in_decades": 1.3}, "400 °C": {"prefactor_THz": 0.88, "log10_of_the_rate_per_second": {"r²SCAN": 0.4, "HSE06": 0.7, "DD-PBE0": 0.8, "HISS": 1.4, "HSE06, relaxed": 0.7}, "range_in_decades": 1.0}}}], "barriers_of_the_other_hops_that_were_found,_in_r²SCAN_at_the_lower_cutoff_eV": [1.58, 1.62, 1.91, 1.97, 1.98]}], "note_on_the_runs": "A run of rough relaxations has up to four, with the time of all and the steps of the longest.", "run_times": ["rough r²SCAN relaxations of a search, in our DFT code, 6 runs (163 atoms): 219 to 765 s each on 4 vCPUs (AMD EPYC, Intel Xeon).", "rough r²SCAN bands, with their saddles and descents, in our DFT code, 20 runs (163 atoms): 493 to 4,234 s each on 4 vCPUs (AMD EPYC, Intel Xeon).", "r²SCAN saddle search and single point, in our DFT code, 2 runs (163 atoms): 278 to 500 s each on 8 vCPUs (Intel Xeon).", "single points in HSE06, DD-PBE0, HISS, with the search for lower states, in our DFT code, 4 runs (163 atoms): 638 to 1,508 s each on 16 vCPUs (AMD EPYC, Intel Xeon).", "HSE06 saddle search and single point, in our DFT code, 2 runs (163 atoms): 995 to 1,035 s each on 16 vCPUs (AMD EPYC).", "r²SCAN relaxation and single point, in our DFT code, 2 runs (163 atoms): 490 to 506 s each on 8 vCPUs (Intel Xeon).", "HSE06 relaxation and single point, in our DFT code, 2 runs (163 atoms): 333 to 634 s each on 16 vCPUs (AMD EPYC).", "the whole cell's rough r²SCAN force constants, by finite differences, in our DFT code, 4 runs (163 atoms): 187 to 208 s each on one H100.", "single points in r²SCAN, HSE06, DD-PBE0, HISS, with the search for lower states, in our DFT code, 2 runs (163 atoms): 40 to 43 s each on one H100."]}